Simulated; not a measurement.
{"series": "Thermal ALD from Ru(EtCp)2 and AlH(CH3)2", "what_changes": "the film or its face", "about": "These values are gathered from the members' own records, and the series may have further members that aren't given here. A pair of members is compared in the methods that have both. The methods disagree on it if two put it in opposite orders, each by more than any stated margin, and it's otherwise too close to tell if one is within that margin. Signs are counted likewise. A percentage is null where the mean size is within the margin. Agreement between methods doesn't show that they're right.", "quantities": [{"quantity": "the width of the film's window of self-limited growth up to 400 °C, in K (25 for each temperature in it)", "methods_and_checks": ["Our own mean-field simulations of thermal ALD on one face of the film, every 25 °C from 50 to 650 °C, with rate constants from plane-wave DFT: rev-vdW-DF2's structures and vibrations, and each functional's single points. Doses are 10 Pa of the precursor for 2 s and 100 Pa of each co-reactant for 10 s. optB88-vdW is close kin to rev-vdW-DF2, and RPBE has no dispersion, which can give a molecule a false barrier to landing. The model has only the film's own surface and buries free carbon only where a quantity says so, so it can miss the decomposition that ends a real window. It assumes that by-products never return, so that an uphill cycle can run, that a dose of Si or B limits itself, and that just one layer of a compound film can react in a cycle, and mixes freely. It also assumes that H and a co-reactant's own species don't crowd the precursor's, though in DFT's layers they do. Many windows rest on that, so a note gives rev-vdW-DF2's value with shared crowding where it differs. Each cycle has its own list of steps, whose choice can change a carbon-bearing precursor's growth hundreds of times, and decide whether there is any. A full layer can jam, since a step's products need their whole size in it, which can give a false lack of growth. Growth can be very sensitive to those sizes: making one residue 7% smaller cut one cycle's a hundredfold, and giving fragments that differ only in H their own sizes, in place of one, moved some onsets by over 200 K, in several functionals alike. Growth counts as the film's where it's near its composition, the precursor doesn't go on depositing with its residues, and no one foreign solid stays favoured, with over one atom a nm² of its foreign elements on the face, through all the doses (in unlimited growth, the precursor's) of the last cycle, or of most of the last ones where they swing. One usually is after some dose, so a real film may be impure. Growth doesn't count as self-limited where a longer dose of the precursor, or of a co-reactant with Al or Zn, was found to raise the deposit steeply, to several layers. All four functionals put every checked deposition from a halide, a carbonyl or RuO4 too far uphill, by about half of its enthalpy's mean size, so a lack of growth, or etching, may be false even where they agree. This model missed our pass mark against published processes (70% of each outcome right, and temperatures within 50 K, better than guessing their median and 75% in order). So did an earlier version, whose cases guided its changes. It ran at its own doses, on flat faces, and is fitted to no case, but wasn't built blind to any. Growth counted, self-limited or not, at any temperature that the paper tried, unless one foreign solid stayed favoured. The figures are rev-vdW-DF2's. Its new cases are too few for a pass. Of 6 processes that grew the metal, it grew it in 3, but all of those are just old cases with one more dose. In 6 that grew an oxide or a nitride, it grew no metal, but nothing else either. For 7 precursors, its temperatures of decomposition were a mean 219 K from the published ones (42% of the absolute temperature; +162 K with its sign), or 120 K (23%; +40 K) if their carbon can become graphite, against 85 K for guessing their median. Many of the published ones are only upper bounds, and one is disputed. On the old cases, which are no test of the changes, it grew the metal in 19 of the 24 that did (RPBE in 4, and rev-vdW-DF2 in 2 if every adsorbate crowds every other), and wrongly in 3 of the 11 that didn't. It was off by 78 K (16%; +58 K) in 18 lowest reported temperatures of growth, against 47 K for guessing, and by 267 K (50%; +255 K) in 8 of decomposition, or 126 K (24%; +37 K) with graphite, against 86 K. Temperatures outside 50 to 650 °C count as those ends, and without graphite 9 of the 15 precursors didn't decompose below 650 °C. Most of the processes that grew the metal burn the ligands of Ru, Rh or Ir, and none confirms the model's growth from a chloride, or of a silicide or an aluminide. The model also missed our pass mark on published processes for Co, Cu, Ni, Pt, W and four nitrides, with no silicide or aluminide among them. They were listed beforehand, but the model was then changed after runs on closely related cycles, and a few weren't calculated. In rev-vdW-DF2 it grew the metal in 13 of 15 that did (7 if every adsorbate crowds every other, and 4 in RPBE), though two of those were only a Cu precursor's own decomposition. The count stayed at 13 until more of nitrogen's steps were added, which made it 14, but that came after these results had been seen, so the gain is no test. It grew the metal in just 2 of 12 more that had been set aside as poorer tests. It grew a conducting nitride in 2 of 10 that did, and only from 450 °C. Of 28 that gave an oxide, another nitride or nothing, it wrongly grew the conductor in 11 (4 with that crowding), and nothing in 14. With O₂ or O₃ as the only co-reactant, all 12 processes of Co, Cu, Ni and W really gave oxides, but it gave the metal in 7. It was off by a mean 122 K (23% of the absolute temperature; +89 K with its sign) in 11 lowest reported temperatures of growth, most of all on the nitrides, against 79 K for guessing their median. In 11 temperatures of decomposition, many only bounds and none on Cu or Ni, it was off by 264 K (51%; +264 K), or 135 K (26%; +84 K) with graphite, against 66 K. Those figures count as 650 °C the 2 that didn't grow below that, and the 7 that didn't decompose (1 with graphite)."], "members": [{"member": "RuAl(100)", "note": "Its outcome depends on steps whose tops weren't found. The precursor's carbon has no sink in the model's main runs, so any that stays shuts the face, and limits the growth by assumption. A lack of deposition by the precursor alone, or a window's upper end, is therefore no sign that it's stable. In the other limit, if its carbon can also become graphite with no barrier, which may be too easy, the precursor alone still stops up to 650 °C in rev-vdW-DF2. Other residues, or fragments that don't reach bare C, can still shut the face, so that is no sign of stability either.", "rev-vdW-DF2": 0.0, "r²SCAN+rVV10": 0.0, "optB88-vdW": 0.0, "RPBE": 0.0}, {"member": "RuAl(110)", "note": "The precursor's carbon has no sink in the model's main runs, so any that stays shuts the face, and limits the growth by assumption. A lack of deposition by the precursor alone, or a window's upper end, is therefore no sign that it's stable. In the other limit, if its carbon can also become graphite with no barrier, which may be too easy, the precursor alone first goes on depositing at 225 °C in rev-vdW-DF2. Only bare C atoms and chains become graphite, so any other fragments can jam the face, and delay that by over 100 K.", "rev-vdW-DF2": 0.0, "r²SCAN+rVV10": 0.0, "optB88-vdW": 0.0, "RPBE": 0.0}], "agreement": {"margin": 25.0, "all methods but RPBE": {"on_each_member's_sign": {"agree": 0, "disagree": 0, "too_close_to_tell": 2}, "on_each_pair's_order": {"agree": 0, "disagree": 0, "too_close_to_tell": 1}}, "all methods": {"on_each_member's_sign": {"agree": 0, "disagree": 0, "too_close_to_tell": 2}, "on_each_pair's_order": {"agree": 0, "disagree": 0, "too_close_to_tell": 1}}, "r²SCAN+rVV10 against rev-vdW-DF2": {"on_each_member's_sign": {"agree": 0, "disagree": 0, "too_close_to_tell": 2}, "on_each_pair's_order": {"agree": 0, "disagree": 0, "too_close_to_tell": 1}, "mean_difference": 0.0, "mean_absolute_difference_as_percent_of_the_mean_size": null, "mean_absolute_difference_in_changes_between_members_as_percent_of_their_mean_size": null}, "optB88-vdW against rev-vdW-DF2": {"on_each_member's_sign": {"agree": 0, "disagree": 0, "too_close_to_tell": 2}, "on_each_pair's_order": {"agree": 0, "disagree": 0, "too_close_to_tell": 1}, "mean_difference": 0.0, "mean_absolute_difference_as_percent_of_the_mean_size": null, "mean_absolute_difference_in_changes_between_members_as_percent_of_their_mean_size": null}, "RPBE against rev-vdW-DF2": {"on_each_member's_sign": {"agree": 0, "disagree": 0, "too_close_to_tell": 2}, "on_each_pair's_order": {"agree": 0, "disagree": 0, "too_close_to_tell": 1}, "mean_difference": 0.0, "mean_absolute_difference_as_percent_of_the_mean_size": null, "mean_absolute_difference_in_changes_between_members_as_percent_of_their_mean_size": null}}}]}